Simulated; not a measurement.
{"material": "Cmc2₁ Si₂N₂O(010) on I4/mmm CaO₂(001)", "family": "junctions of semiconductors and insulators", "design": {"substrate": "CaO2", "film": "Si2N2O", "fit": 1}, "method": "One abrupt interface between two stoichiometric slabs in vacuum, at 0 K, with the film strained to the substrate. Indices are on the axes of each space group's standard setting. Each crystal was relaxed beforehand in r²SCAN+rVV10 in VASP. The learned potential PET-MAD ranked its faces and endings, and with D3 chose the arrangement, and but for magnetic metals and some other magnets set the film's thinning and inner displacements and each slab's far face, which DFT holds as they are. r²SCAN+rVV10 in our DFT code (PAW, 480 eV, dipole correction) relaxed up to 6 Å on each side of the interface, and the same atoms of each slab alone, for up to three pairs of endings. The values are those of the pair with the highest work of separation less the cost of its two cuts, which is the potential's less what the bare slabs gain in DFT. Band edges are those of the unstrained bulk crystals in HSE06, plus any spin–orbit shift from r²SCAN in VASP, lined up by the atoms' potentials in each slab's middle, and followed to the interface along any field there.", "check_against_measurements": {"summary": "The valence offsets were compared with published measurements on 103 pairs, whatever face was measured, and the conduction offsets on 40, many of them derived from measured gaps. They were 0.91 and 0.93 eV off (root mean square). Half of the valence offsets were within 0.38 eV, but 19 missed by over 1 eV, and the worst by 3.9 eV. Sorted afterwards, those with a face that is said to be made neutral by a partly filled plane, or with a warning of a field, did no better than predicting no change, and those with a gap of over 6 eV were about 1.2 eV off. The work and the dipole are unchecked. About a fifth of the library was added after this comparison: most of its magnets, ordered alloys and semimetals, every crystal of over 24 atoms, and those with Pr, Nd or a noble gas.", "properties": {"valence offset": {"bar": "missed, with a mean error in a change of 0.92 eV, against a bar of 0.35 and 1.76 for predicting no change", "least_change_taken_as_resolved": "0.95 eV"}, "conduction offset": {"bar": "missed, with a mean error in a change of 0.70 eV, against a bar of 0.35 and 1.42 for predicting no change", "least_change_taken_as_resolved": "0.95 eV"}}}, "known_limit": "Our DFT code often warns that a k-mesh, which is shifted off Γ, lacks the crystal's symmetry. For 107 bulk crystals with that warning, the HSE06 gaps were within 0.1 eV of VASP's. Its effect on the slabs is untested.", "warnings": ["Nothing tests how far the two crystals would react in time, or whether this interface could be grown. Other faces, endings or oxygen contents can give very different values."], "caution": "Some of these results are doubtful; see the notes after them.", "substrate": {"formula": "CaO2", "space_group": "I4/mmm", "lattice_lengths_A": [3.273, 3.273, 6.634], "face": "(001)", "cells_in_the_ending": 1, "outer_planes_before_relaxing": "O, Ca at 0.8 Å, O at 1.5 Å", "on_the_relaxed_bare_face": "each element's outermost atom lies at a depth of 0.0 Å for O and 0.8 Å for Ca", "hse06_gap_eV": 5.11, "r2scan_rvv10_gap_without_spin_orbit_coupling_eV": 3.51, "spin_orbit_coupling_included": false, "bare_ionisation_energy_eV": 6.44, "bare_electron_affinity_eV": 1.33}, "film": {"formula": "Si2N2O", "space_group": "Cmc2_1", "lattice_lengths_A": [8.874, 5.489, 4.849], "face": "(010)", "cells_in_the_ending": 1, "outer_planes_before_relaxing": "O, Si₂N₂ at 0.4 Å, Si₂N₂ at 1.9 Å, O at 2.3 Å", "on_the_relaxed_bare_face": "each element's outermost atom lies at a depth of 0.0 Å for O, 0.5 Å for N and 0.6 Å for Si", "note": "The lattice lengths are the unstrained crystal's, and the bare levels the strained film's.", "hse06_gap_eV": 6.65, "r2scan_rvv10_gap_without_spin_orbit_coupling_eV": 5.54, "spin_orbit_coupling_included": false, "bare_ionisation_energy_eV": 7.36, "bare_electron_affinity_eV": 0.71}, "fit": "1 cell of Si₂N₂O(010) on 4 of CaO₂(001), with [001] along [110], in 42.9 Å² and 142 atoms; the film is strained by +4.3% and −4.5% in the plane and −0.5% along its normal", "values": {"valence_offset_eV": -0.09, "conduction_offset_eV": 1.46, "work_of_separation_J_per_m2": 1.82, "shortest_distance_across_A": 1.62, "interface_dipole_eV": 0.84, "alignment": "between types I and II, as the two valence edges are nearly level"}, "standard_errors": {}, "definitions": {"valence_offset_eV": "The film's valence edge less the substrate's.", "conduction_offset_eV": "The film's conduction edge less the substrate's.", "work_of_separation_J_per_m2": "The energy to part the interface into two relaxed slabs, with the film still strained.", "shortest_distance_across_A": "The shortest distance between an atom of the substrate and one of the film.", "interface_dipole_eV": "How far joining raises the film's levels against the substrate's, from where a common vacuum level puts them."}, "search": ["the learned potential PET-MAD, with D3's dispersion, relaxed 32 placings of 2 pairs of endings, and has a work of separation of 2.16 J/m² for this one", "CaO₂ ends, before relaxing and in one cell of its face, in O, Ca at 0.8 Å, O at 1.5 Å", "Si₂N₂O ends, before relaxing and in one cell of its face, in O, Si₂N₂ at 0.4 Å, Si₂N₂ at 1.9 Å, O at 2.3 Å"], "other_endings": ["in the same DFT with Si₂N₂O ending in Si₂N₂, O at 0.5 Å, O at 0.9 Å, Si₂N₂ at 1.3 Å, which ranks 0.09 J/m² behind: valence offset −0.27 eV, conduction offset +1.27 eV, dipole +1.31 eV and work of separation 1.51 J/m², with a bare ionisation energy of 8.02 eV for Si₂N₂O and Si–O nearest across (its joined cell's furthest atom, of O, moved 1.41 Å; less sure, for a field in a slab, next to no gap in the joined cell, a rearranged joined cell and the start of a reaction or of mixing)"], "bonding": "shortest distance across 1.62 Å (Si–O, the film's atom first); contacts within 1.17 times their covalent radii and 0.7 Å of both atoms' shortest: Si–O 4.7 per nm² at 1.62–1.72 Å, N–Ca 4.7 per nm² at 2.40–2.44 Å", "structure": {"cell_A": [[3.273, 3.273, 0.0], [-6.546, 6.546, 0.0], [0.0, 0.0, 51.84]], "symbols": "O Ca O O Ca O O Ca O O Ca O O Ca O O Ca O O Ca O O Ca O O Ca O O Ca O O Ca O O Ca O O Ca O O Ca O O Ca O O Ca O O Ca O O Ca O O Ca O O Ca O O Ca O O Ca O O Ca O O Ca O O Si Si N N N N Si Si O O Si Si N N N N Si Si O O Si Si N N N N Si Si O O Si Si N N N N Si Si O O Si Si N N N N Si Si O O Si Si N N N N Si Si O O Si Si N N N N Si Si O", "substrate_atoms": 72, "positions_from_the_learned_potential_A": [[-0.0, 6.54, 6.55], [-1.64, 4.9, 7.38], [-0.0, 6.54, 8.06], [-1.65, 4.91, 9.91], [-0.01, 6.55, 10.68], [-1.64, 4.91, 11.41], [-3.27, 3.27, 13.23], [-1.64, 4.91, 13.98], [-3.27, 3.27, 14.73], [-1.64, 4.91, 16.54], [-3.27, 3.27, 17.29], [-1.64, 4.91, 18.05], [-3.27, 3.27, 19.86], [-1.66, 4.89, 20.75], [-0.1, 6.59, 21.34], [-1.97, 5.31, 23.12], [-3.0, 3.16, 23.82], [-1.5, 4.92, 24.44], [-3.28, 6.54, 6.55], [-1.64, 8.18, 7.38], [-3.27, 6.54, 8.06], [-1.65, 8.19, 9.91], [-3.28, 6.55, 10.68], [-4.91, 4.91, 11.41], [-3.27, 6.55, 13.23], [-1.64, 8.18, 13.98], [-3.27, 6.55, 14.73], [-1.64, 8.18, 16.54], [-3.27, 6.55, 17.29], [-1.64, 8.18, 18.05], [-3.27, 6.55, 19.86], [-1.64, 8.16, 20.44], [-3.31, 6.53, 21.34], [-1.63, 8.14, 24.34], [-3.26, 6.52, 24.72], [-5.17, 5.55, 25.65], [-3.28, 9.81, 6.55], [-4.91, 8.18, 7.38], [-3.27, 9.81, 8.06], [1.62, 1.64, 9.91], [3.26, 3.27, 10.68], [1.64, 1.64, 11.41], [0.0, 0.0, 13.23], [-4.91, 8.18, 13.98], [0.0, 0.0, 14.73], [-4.91, 8.18, 16.54], [0.0, 0.0, 17.29], [-4.91, 8.18, 18.05], [0.0, 0.0, 19.86], [-4.93, 8.16, 20.75], [-3.2, 9.69, 21.34], [-4.58, 7.86, 23.24], [-0.08, 0.11, 23.75], [1.6, 1.75, 24.59], [-0.0, 3.26, 6.55], [1.63, 4.9, 7.38], [-0.0, 3.27, 8.06], [1.62, 4.91, 9.91], [-0.01, 3.27, 10.68], [-1.64, 1.64, 11.41], [0.0, 3.27, 13.23], [1.64, 4.91, 13.98], [0.0, 3.27, 14.73], [1.64, 4.91, 16.54], [0.0, 3.27, 17.29], [1.64, 4.91, 18.05], [0.0, 3.27, 19.86], [1.57, 4.84, 20.89], [-0.08, 3.18, 21.34], [1.46, 4.64, 23.15], [0.13, 3.45, 25.06], [-1.7, 2.11, 25.65], [-1.72, 5.52, 45.29], [-3.15, 6.01, 44.68], [-1.23, 4.09, 44.68], [-4.51, 5.18, 44.81], [-2.06, 2.73, 44.81], [-0.18, 4.21, 43.39], [-3.03, 7.06, 43.39], [0.67, 5.7, 43.25], [-1.55, 7.91, 43.25], [-0.35, 6.89, 42.69], [1.38, 2.08, 42.54], [0.06, 2.97, 42.21], [-4.27, 7.3, 42.21], [-1.37, 2.09, 42.07], [-5.15, 5.87, 42.07], [-3.51, 7.5, 40.67], [0.26, 3.73, 40.68], [-2.61, 8.93, 40.52], [1.69, 4.63, 40.52], [-0.27, 0.43, 40.19], [-1.91, 5.33, 39.83], [-3.22, 6.27, 39.51], [-0.97, 4.02, 39.51], [-4.66, 5.38, 39.35], [-1.87, 2.58, 39.35], [-0.23, 4.22, 37.96], [-3.03, 7.01, 37.96], [0.66, 5.66, 37.8], [-1.58, 7.9, 37.8], [-3.54, 3.7, 37.48], [1.36, 2.06, 37.1], [0.05, 3.0, 36.78], [-4.25, 7.29, 36.78], [-1.39, 2.1, 36.62], [-5.14, 5.85, 36.62], [-3.5, 7.49, 35.23], [0.25, 3.74, 35.23], [-2.61, 8.93, 35.07], [1.69, 4.63, 35.07], [-0.27, 0.42, 34.75], [-1.91, 5.33, 34.37], [-3.22, 6.27, 34.05], [-0.97, 4.02, 34.05], [-4.66, 5.38, 33.89], [-1.87, 2.58, 33.89], [-0.23, 4.22, 32.5], [-3.03, 7.01, 32.5], [0.66, 5.66, 32.34], [-1.58, 7.9, 32.34], [-3.54, 3.7, 32.07], [1.36, 2.04, 31.68], [0.06, 2.99, 31.32], [-4.25, 7.29, 31.3], [-1.38, 2.1, 31.19], [-5.14, 5.84, 31.17], [-3.51, 7.49, 29.77], [0.26, 3.75, 29.81], [-2.62, 8.92, 29.61], [1.69, 4.64, 29.62], [-0.27, 0.43, 29.35], [-2.03, 5.22, 29.25], [-3.19, 6.22, 28.6], [-1.0, 4.08, 28.64], [-4.7, 5.43, 28.42], [-1.82, 2.59, 28.48], [-0.37, 4.4, 27.14], [-2.82, 6.76, 27.08], [0.67, 5.68, 26.95], [-1.55, 7.78, 26.98], [-3.39, 3.84, 26.57]], "relaxed_positions_A": [[-0.0, 6.54, 6.55], [-1.64, 4.9, 7.38], [-0.0, 6.54, 8.06], [-1.65, 4.91, 9.91], [-0.01, 6.55, 10.68], [-1.64, 4.91, 11.41], [-3.27, 3.27, 13.23], [-1.64, 4.91, 13.98], [-3.27, 3.27, 14.73], [-1.64, 4.91, 16.54], [-3.27, 3.27, 17.29], [-1.64, 4.91, 18.05], [-3.27, 3.27, 19.86], [-1.64, 4.92, 20.71], [-0.06, 6.63, 21.35], [-1.93, 5.32, 23.1], [-3.06, 3.16, 23.75], [-1.52, 4.9, 24.43], [-3.28, 6.54, 6.55], [-1.64, 8.18, 7.38], [-3.27, 6.54, 8.06], [-1.65, 8.19, 9.91], [-3.28, 6.55, 10.68], [-4.91, 4.91, 11.41], [-3.27, 6.55, 13.23], [-1.64, 8.18, 13.98], [-3.27, 6.55, 14.73], [-1.64, 8.18, 16.54], [-3.27, 6.55, 17.29], [-1.64, 8.18, 18.05], [-3.27, 6.55, 19.86], [-1.63, 8.18, 20.41], [-3.28, 6.56, 21.34], [-1.64, 8.14, 24.3], [-3.27, 6.51, 24.67], [-5.18, 5.55, 25.61], [-3.28, 9.81, 6.55], [-4.91, 8.18, 7.38], [-3.27, 9.81, 8.06], [1.62, 1.64, 9.91], [3.26, 3.27, 10.68], [1.64, 1.64, 11.41], [0.0, 0.0, 13.23], [-4.91, 8.18, 13.98], [0.0, 0.0, 14.73], [-4.91, 8.18, 16.54], [0.0, 0.0, 17.29], [-4.91, 8.18, 18.05], [0.0, 0.0, 19.86], [-4.91, 8.17, 20.71], [-3.18, 9.73, 21.34], [-4.59, 7.86, 23.21], [-0.06, 0.08, 23.7], [1.6, 1.73, 24.57], [-0.0, 3.26, 6.55], [1.63, 4.9, 7.38], [-0.0, 3.27, 8.06], [1.62, 4.91, 9.91], [-0.01, 3.27, 10.68], [-1.64, 1.64, 11.41], [0.0, 3.27, 13.23], [1.64, 4.91, 13.98], [0.0, 3.27, 14.73], [1.64, 4.91, 16.54], [0.0, 3.27, 17.29], [1.64, 4.91, 18.05], [0.0, 3.27, 19.86], [1.6, 4.86, 20.86], [-0.06, 3.21, 21.34], [1.38, 4.57, 23.12], [0.15, 3.45, 25.02], [-1.69, 2.09, 25.6], [-1.71, 5.54, 45.25], [-3.14, 6.03, 44.64], [-1.22, 4.11, 44.64], [-4.5, 5.2, 44.78], [-2.05, 2.75, 44.78], [-0.17, 4.23, 43.36], [-3.02, 7.08, 43.36], [0.68, 5.72, 43.22], [-1.54, 7.93, 43.21], [-0.34, 6.91, 42.66], [1.4, 2.1, 42.51], [0.08, 2.99, 42.18], [-4.26, 7.32, 42.18], [-1.36, 2.11, 42.04], [-5.14, 5.89, 42.04], [-3.5, 7.52, 40.64], [0.27, 3.75, 40.65], [-2.6, 8.95, 40.49], [1.7, 4.65, 40.49], [-0.26, 0.45, 40.16], [-1.9, 5.35, 39.8], [-3.21, 6.29, 39.48], [-0.96, 4.04, 39.48], [-4.65, 5.39, 39.31], [-1.85, 2.6, 39.31], [-0.22, 4.24, 37.93], [-3.01, 7.03, 37.93], [0.68, 5.68, 37.77], [-1.57, 7.92, 37.77], [-3.53, 3.72, 37.45], [1.37, 2.08, 37.07], [0.06, 3.01, 36.75], [-4.23, 7.31, 36.75], [-1.38, 2.12, 36.58], [-5.13, 5.87, 36.58], [-3.49, 7.51, 35.2], [0.26, 3.76, 35.2], [-2.6, 8.95, 35.04], [1.7, 4.65, 35.04], [-0.26, 0.44, 34.72], [-1.9, 5.35, 34.34], [-3.21, 6.29, 34.02], [-0.96, 4.04, 34.02], [-4.65, 5.39, 33.85], [-1.85, 2.6, 33.86], [-0.22, 4.24, 32.47], [-3.01, 7.03, 32.47], [0.68, 5.68, 32.31], [-1.57, 7.92, 32.31], [-3.53, 3.72, 32.0], [1.39, 2.07, 31.63], [0.08, 3.01, 31.3], [-4.23, 7.31, 31.28], [-1.37, 2.12, 31.14], [-5.12, 5.86, 31.12], [-3.51, 7.52, 29.72], [0.27, 3.77, 29.77], [-2.62, 8.95, 29.58], [1.71, 4.65, 29.6], [-0.26, 0.45, 29.28], [-2.06, 5.22, 29.25], [-3.18, 6.23, 28.6], [-1.01, 4.1, 28.65], [-4.71, 5.46, 28.36], [-1.78, 2.59, 28.41], [-0.42, 4.48, 27.12], [-2.76, 6.71, 27.04], [0.69, 5.72, 26.9], [-1.52, 7.8, 26.94], [-3.36, 3.87, 26.51]], "largest_force_eV_per_A": 0.071}, "notes_on_the_results": {"warnings": ["The slab of CaO₂ carries a field, by which its levels are put 0.21 eV higher at the interface than in its middle. The values are less sure for that.", "In the slab of Si₂N₂O, the elements' potentials have shifted from the bulk's by amounts that differ by 0.25 eV, and their mean places its edges.", "The joined cell has next to no gap in r²SCAN, so the offsets depend on how the states there are filled.", "The crystals have begun to react or mix, and the values include that. These atoms have lost at least half of their shortest bonds to their own crystal, and are bonded to the other: 1 O of CaO₂ (from O to Si)."]}, "run_times": ["structure search with the learned potential PET-MAD and D3 (142 atoms): 469 s on 16 vCPUs (AMD EPYC).", "r²SCAN+rVV10 potentials and edges of a bulk crystal in our DFT code, 2 runs (3 to 10 atoms): 4 to 12 s each on 16 vCPUs (AMD EPYC).", "HSE06 band edges of a bulk crystal in our DFT code, 2 runs (3 to 10 atoms): 6 to 7 s each on 16 vCPUs (AMD EPYC).", "r²SCAN+rVV10 relaxation of a slab in our DFT code, 5 runs (70 to 142 atoms): 48 to 408 s each on 16 vCPUs (Intel Xeon).", "r²SCAN+rVV10 single point of a slab in our DFT code, 5 runs (70 to 142 atoms): 23 to 196 s each on 16 vCPUs (Intel Xeon)."]}